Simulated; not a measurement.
{"property": "how strain changes a point defect's energies", "host": "β-Si3N4", "formula": "Si3N4", "defect": "C on a site of Si paired with Hf on a site of Si", "symbol": "C_Si–Hf_Si", "method": "Plane-wave PAW DFT, in a supercell of 168 sites with one k-point away from Γ, Gaussian smearing of 0.01 eV and no symmetry, at 0 K and without vibrations, dispersion or spin–orbit coupling. Each charge starts from its own lowest site, structure and spin, which a search of many sites, rebonded shapes and random moves had found in r²SCAN and HSE06, without strain and with an older build. HSE06 relaxed the atoms to 0.005 eV/Å without strain, and to 0.01 at each strain of the series. DD-r²SCAN and r²SCAN each moved the atoms again, without strain. Each method has its own lattice and elastic constants, and its cutoff's middle is 510 eV in HSE06, 570 eV in DD-r²SCAN and 570 eV in r²SCAN. DD-r²SCAN is a dielectric-dependent global hybrid on r²SCAN, whose 24.8% of exact exchange is the inverse of r²SCAN's optical permittivity. Each relaxed cell was searched for lower electronic states, with an open shell's net spin held. A strained one starts from the unstrained structure and magnetic order, so another form may come lower under strain. Dipoles come from the stress less the perfect supercell's, averaged over the defect's own symmetry. Charged formation energies have Kumagai and Oba's correction, with r²SCAN's static permittivity and its slope in the strain. Their dipoles take the band edge's own slope, in place of the program's estimated offset.", "known_error": "Against measurements, and as a share of their mean size, HSE06 missed the volumes of 12 dopants in Si, Ge, GaAs and diamond by 20% on average, the pressure shifts of 16 levels in Si, Ge, GaAs and InP by 19%, and the traceless dipoles of 6 defects in Si and diamond by 26%, with every clear sign right. Most of those levels' shifts are largely the band's own. No other host was checked, and so no oxide or nitride.", "definitions": "Strain and stress are positive in tension. The conventional cell's a lies along x and its b in the plane of x and y, and tensors are listed as xx, yy, zz, yz, xz and xy. The elastic dipole is minus the formation energy's slope in the strain, with the atoms' chemical potentials fixed. The relaxation volume is that energy's slope in the pressure, where 1 Å³ is 6.24 meV/GPa. It's the crystal's change of volume at a fixed number of sites. An atom's listed neighbours are only its nearest, and may leave out bonds that are over about a tenth longer. A charged defect's values depend on where its electrons go, and have the Fermi level tied to the valence band's top unless they name the conduction band. Where a strain splits either edge, dipoles and slopes take its mean, while the series takes the highest valence state and the lowest conduction one. Under biaxial strain the crystal is a film on the named plane with a free face, and under uniaxial stress a bar along the named direction with free sides, both by linear elasticity. Slopes are for the printed orientation under each equivalent plane or direction. The series takes at each sign the one that lowers the energy most, as if the defect could turn. Each charge is oriented and turned by itself, so the difference of two charges' printed slopes needn't be a level's. The values hold only for the printed form and its copies under the host's symmetry. Any form on an unlike site or along an unlike bond wasn't strained, though it can lie close in energy and have slopes of the other sign.", "notes": ["By the search it can also take the charge -4, -3 and -2, at which it wasn't strained.", "All the methods share a supercell and k-point that needn't have the host's symmetry. Where an unpaired electron has nearly equal orbitals to choose from, that can pick one or turn the dipole."], "host_crystal": {"space_group": "P6_3/m", "a_b_c_Å": {"HSE06": [7.598, 7.598, 2.903], "DD-r²SCAN": [7.566, 7.566, 2.892], "r²SCAN": [7.605, 7.605, 2.906]}, "volume_per_atom_Å3": {"HSE06": 10.36, "DD-r²SCAN": 10.24, "r²SCAN": 10.4}, "bulk_modulus_GPa": {"HSE06": 257, "DD-r²SCAN": 269, "r²SCAN": 254}, "elastic_constants_in_HSE06_GPa": {"C11": 439, "C12": 199, "C13": 116, "C33": 571, "C44": 109, "C66": 120}, "band_gap_eV": {"HSE06": 5.78, "DD-r²SCAN": 7.01, "r²SCAN": 4.99}, "gap_under_pressure_meV_per_GPa": {"HSE06": 13.8, "DD-r²SCAN": 14.1, "r²SCAN": 14.4}, "dipole_to_add_per_unit_charge_for_the_conduction_band_in_HSE06_eV": [-4.3, -4.3, 21.1, 0.0, 0.0, 0.0]}, "states": [{"charge": 1, "net_spin_μB": 1, "structure_in_HSE06": {"point_group_within_0.04_Å": "1", "in_words": "One Hf has 4 N at 1.99 to 2.06 Å, and lies 0.25 Å from a site of Si, which in the perfect crystal has 4 neighbours at a mean 1.73 Å. One C lies between the sites, with 3 N at 1.34 to 1.38 Å. A site of Si, which in the perfect crystal has 4 neighbours at a mean 1.73 Å, is empty, with 4 N at 1.51 to 1.84 Å from its middle. The host's other largest moves are N by 0.63 Å and N by 0.32 Å. The largest moments, in μB, are 0.66 on N and 0.10 on N.", "nearest_atoms_Å": ["Hf 0.31 -0.04 -1.88", "C -0.51 0.22 1.02", "N -0.23 0.89 -0.11", "N -1.22 -0.96 0.93", "N -0.13 0.76 2.23", "N 1.67 -1.29 0.74", "N -1.27 -1.23 -2.04", "N 1.77 -1.39 -1.92", "N 0.19 0.87 -3.65"]}, "Bader_charges_and_volumes_in_HSE06": "Hf +2.49 e and 11.3 Å³; C +1.55 e and 4.6 Å³; the perfect host's N -2.39 e and 15.7 Å³; the perfect host's Si +3.19 e and 3.2 Å³", "elastic_dipole_eV": {"HSE06": [15.7, 12.1, 4.1, 2.8, -2.3, -12.2], "DD-r²SCAN": [16.0, 12.7, 5.0, 2.9, -2.2, -12.6], "r²SCAN": [15.3, 12.1, 3.9, 2.9, -2.3, -12.1]}, "relaxation_volume_Å3": {"HSE06": 6.8, "DD-r²SCAN": 6.8, "r²SCAN": 6.7}, "relaxation_volume_with_the_Fermi_level_at_the_conduction_band_Å3": {"HSE06": 9.0, "DD-r²SCAN": 9.1, "r²SCAN": 9.0}, "slopes_of_the_formation_energy": {"meV_per_%_of_biaxial_strain": {"(0 0 1)": {"HSE06": -261, "DD-r²SCAN": -267, "r²SCAN": -258}}, "meV_per_%_of_strain_under_uniaxial_stress": {"[1 0 0]": {"HSE06": -101, "DD-r²SCAN": -101, "r²SCAN": -97}, "[1 1 0]": {"HSE06": 88, "DD-r²SCAN": 90, "r²SCAN": 86}, "[0 1 0]": {"HSE06": -213, "DD-r²SCAN": -220, "r²SCAN": -212}}}}, {"charge": 0, "net_spin_μB": 0, "structure_in_HSE06": {"point_group_within_0.1_Å": "m", "in_words": "One Hf has 4 N at 1.99 to 2.14 Å and 1 N at 2.36 Å, and lies 0.47 Å from a site of Si, which in the perfect crystal has 4 neighbours at a mean 1.73 Å. One C has 3 N at 1.34 to 1.39 Å, and lies 0.66 Å from a site of Si, which in the perfect crystal has 4 neighbours at a mean 1.73 Å. The host's other largest moves are N by 0.55 Å and N by 0.34 Å.", "nearest_atoms_Å": ["Hf 0.18 -1.46 0.00", "C -0.17 1.46 0.00", "N 0.76 0.49 0.00", "N -0.57 1.98 -1.23", "N -0.57 1.98 1.23", "N -0.41 -2.35 -1.69", "N -0.41 -2.35 1.69", "N 2.10 -2.40 0.00", "N -1.91 -0.35 0.00"]}, "Bader_charges_and_volumes_in_HSE06": "Hf +2.52 e and 10.8 Å³; C +1.49 e and 4.1 Å³", "elastic_dipole_eV": {"HSE06": [8.3, 16.3, -2.1, 0.0, 0.0, 11.3], "DD-r²SCAN": [8.9, 17.2, -1.9, 0.0, 0.0, 11.9], "r²SCAN": [8.3, 16.4, -1.8, 0.0, 0.0, 11.2]}, "relaxation_volume_Å3": {"HSE06": 4.9, "DD-r²SCAN": 5.0, "r²SCAN": 5.0}, "slopes_of_the_formation_energy": {"meV_per_%_of_biaxial_strain": {"(0 0 1)": {"HSE06": -254, "DD-r²SCAN": -268, "r²SCAN": -254}}, "meV_per_%_of_strain_under_uniaxial_stress": {"[1 0 0]": {"HSE06": -16, "DD-r²SCAN": -18, "r²SCAN": -16}, "[1 1 0]": {"HSE06": -242, "DD-r²SCAN": -253, "r²SCAN": -240}, "[0 1 0]": {"HSE06": 38, "DD-r²SCAN": 40, "r²SCAN": 36}}}}, {"charge": -1, "net_spin_μB": 1, "structure_in_HSE06": {"point_group_within_0.04_Å": "m", "in_words": "One Hf has 3 N at 2.01 to 2.03 Å and 2 N at 2.19 to 2.30 Å, and lies 0.55 Å from a site of Si, which in the perfect crystal has 4 neighbours at a mean 1.73 Å. One C lies between the sites, with 3 N at 1.38 to 1.46 Å. A site of Si, which in the perfect crystal has 4 neighbours at a mean 1.73 Å, is empty, with 3 N at 1.52 to 1.62 Å and 1 N at 1.88 Å from its middle. The host's other largest moves are N by 0.60 Å, N by 0.36 Å and N by 0.35 Å. The largest moments, in μB, are 0.49 on C.", "nearest_atoms_Å": ["Hf 0.34 -1.77 0.00", "C 0.11 1.18 0.00", "N 1.01 0.14 0.00", "N -0.45 1.57 -1.29", "N -0.45 1.57 1.29", "N -1.73 -0.78 0.00", "N -0.22 -2.73 -1.68", "N -0.22 -2.73 1.68", "N 2.28 -2.78 -0.01", "N 2.65 2.12 0.01"]}, "Bader_charges_and_volumes_in_HSE06": "Hf +2.52 e and 10.8 Å³; C +1.09 e and 5.4 Å³", "elastic_dipole_eV": {"HSE06": [8.4, 19.0, 1.1, 0.0, 0.0, 14.1], "DD-r²SCAN": [8.9, 20.0, 1.6, 0.0, 0.0, 14.6], "r²SCAN": [8.5, 19.3, 1.4, 0.0, 0.0, 14.0]}, "relaxation_volume_Å3": {"HSE06": 6.1, "DD-r²SCAN": 6.3, "r²SCAN": 6.3}, "relaxation_volume_with_the_Fermi_level_at_the_conduction_band_Å3": {"HSE06": 3.9, "DD-r²SCAN": 4.0, "r²SCAN": 4.0}, "slopes_of_the_formation_energy": {"meV_per_%_of_biaxial_strain": {"(0 0 1)": {"HSE06": -270, "DD-r²SCAN": -283, "r²SCAN": -272}}, "meV_per_%_of_strain_under_uniaxial_stress": {"[1 0 0]": {"HSE06": -2, "DD-r²SCAN": -2, "r²SCAN": -2}, "[1 1 0]": {"HSE06": -289, "DD-r²SCAN": -301, "r²SCAN": -290}, "[0 1 0]": {"HSE06": 58, "DD-r²SCAN": 59, "r²SCAN": 56}}}}], "levels": [{"transition": "(+1/0)", "notes": ["These charges' lowest forms are different centres, on unlike sites, along unlike axes or with their parts exchanged. So this level and its shifts hold only if the defect can move from one to the other."], "above_the_valence_band_eV": {"HSE06": 0.7, "DD-r²SCAN": 1.28, "r²SCAN": 0.19}, "growth_of_its_distance_from_the_valence_band_meV_per_GPa": {"HSE06": -12, "DD-r²SCAN": -11, "r²SCAN": -10}, "growth_of_its_distance_from_the_conduction_band_meV_per_GPa": {"HSE06": 26, "DD-r²SCAN": 26, "r²SCAN": 25}}, {"transition": "(0/-1)", "above_the_valence_band_eV": {"HSE06": 3.51, "DD-r²SCAN": 3.97, "r²SCAN": 2.83}, "growth_of_its_distance_from_the_valence_band_meV_per_GPa": {"HSE06": 8, "DD-r²SCAN": 8, "r²SCAN": 8}, "growth_of_its_distance_from_the_conduction_band_meV_per_GPa": {"HSE06": 6, "DD-r²SCAN": 6, "r²SCAN": 6}}], "agreement_of_the_methods": "Each of the defect's volumes and slopes has 3 methods. Of the 20 that aren't close to zero, they agree on every sign, and their range is a median 4% of the largest size. They agree on the order of the charges' volumes.", "series_in_HSE06": {"hydrostatic_pressure": {"volume_change_%": [-1.5, 0.0, 1.5], "pressure_GPa": [3.96, 0.0, -3.74], "band_gap_eV": [5.837, 5.784, 5.731], "charge_+1": {"change_in_formation_energy_meV": [158, 0, -167], "the_same_at_the_conduction_band_meV": [211, 0, -220], "mean_distance_from_Hf_to_its_4_nearest_N_Å": [2.004, 2.011, 2.018], "mean_distance_from_C_to_its_3_nearest_N_Å": [1.363, 1.368, 1.372]}, "charge_0": {"change_in_formation_energy_meV": [114, 0, -121], "mean_distance_from_Hf_to_its_4_nearest_N_Å": [2.033, 2.042, 2.051], "mean_distance_from_C_to_its_3_nearest_N_Å": [1.372, 1.376, 1.379]}, "charge_-1": {"change_in_formation_energy_meV": [144, 0, -151], "mean_distance_from_Hf_to_its_4_nearest_N_Å": [2.053, 2.062, 2.071], "mean_distance_from_C_to_its_3_nearest_N_Å": [1.426, 1.432, 1.437]}, "(+1/0)_between_different_centres_above_the_valence_band_eV": [0.657, 0.701, 0.747], "(0/-1)_above_the_valence_band_eV": [3.535, 3.505, 3.475]}, "biaxial_strain_on_(0 0 1)": {"strain_%": [-2.0, -1.0, 0.0, 1.0, 2.0], "stress_GPa": [-12.24, -6.02, 0.0, 5.8, 11.34], "volume_change_per_unit_strain": 1.59, "band_gap_eV": [5.433, 5.61, 5.784, 5.918, 5.763], "rise_of_the_valence_top_beyond_its_mean_slope_meV": [2, 1, 0, 1, 4], "charge_+1": {"change_in_formation_energy_meV": [422, 236, 0, -283, -609], "the_same_at_the_conduction_band_meV": [71, 62, 0, -149, -630], "mean_distance_from_Hf_to_its_4_nearest_N_Å": [2.0, 2.005, 2.011, 2.017, 2.024], "mean_distance_from_C_to_its_3_nearest_N_Å": [1.359, 1.363, 1.368, 1.372, 1.377]}, "charge_0": {"change_in_formation_energy_meV": [425, 234, 0, -273, -584], "mean_distance_from_Hf_to_its_4_nearest_N_Å": [2.02, 2.031, 2.042, 2.053, 2.065], "mean_distance_from_C_to_its_3_nearest_N_Å": [1.375, 1.375, 1.376, 1.377, 1.378]}, "charge_-1": {"change_in_formation_energy_meV": [466, 252, 0, -289, -616], "mean_distance_from_Hf_to_its_4_nearest_N_Å": [2.038, 2.049, 2.062, 2.075, 2.089], "mean_distance_from_C_to_its_3_nearest_N_Å": [1.428, 1.43, 1.432, 1.433, 1.435]}, "(+1/0)_between_different_centres_above_the_valence_band_eV": [0.703, 0.699, 0.701, 0.71, 0.726], "(0/-1)_above_the_valence_band_eV": [3.546, 3.523, 3.505, 3.489, 3.473]}, "uniaxial_stress_along_[1 0 0]_unless_another_is_named": {"strain_%": [-1.0, 0.0, 1.0], "stress_GPa": [-3.38, 0.0, 3.43], "volume_change_per_unit_strain": 0.46, "band_gap_eV": [5.732, 5.784, 5.831], "charge_+1": {"direction": ["[1 1 0]", null, "[0 1 0]"], "change_in_formation_energy_meV": [-89, 0, -222], "the_same_at_the_conduction_band_meV": [-141, 0, -175], "mean_distance_from_Hf_to_its_4_nearest_N_Å": [2.011, 2.011, 2.016], "mean_distance_from_C_to_its_3_nearest_N_Å": [1.364, 1.368, 1.368]}, "charge_0": {"direction": ["[0 1 0]", null, "[1 1 0]"], "change_in_formation_energy_meV": [-42, 0, -249], "mean_distance_from_Hf_to_its_4_nearest_N_Å": [2.04, 2.042, 2.048], "mean_distance_from_C_to_its_3_nearest_N_Å": [1.374, 1.376, 1.376]}, "charge_-1": {"direction": ["[0 1 0]", null, "[1 1 0]"], "change_in_formation_energy_meV": [-63, 0, -295], "mean_distance_from_Hf_to_its_4_nearest_N_Å": [2.059, 2.062, 2.067], "mean_distance_from_C_to_its_3_nearest_N_Å": [1.43, 1.432, 1.432]}, "(+1/0)_between_different_centres_above_the_valence_band_eV": [0.748, 0.701, 0.673], "(0/-1)_above_the_valence_band_eV": [3.484, 3.505, 3.459]}}, "run_times": ["HSE06 relaxation and search for lower states of the perfect supercell, in the DFT code (168 atoms): 25 s on one H200.", "HSE06 relaxation and search for lower states, in the DFT code, 3 runs (168 atoms): 26 to 30 s each on one H100.", "HSE06 relaxations and searches for lower states under strain of the perfect supercell, in the DFT code, 3 runs (168 atoms): 36 to 72 s each on one H200.", "HSE06 relaxations and searches for lower states under strain of the perfect supercell, in the DFT code (168 atoms): 38 s on one H100.", "HSE06 relaxations and searches for lower states under strain, in the DFT code, 3 runs (168 atoms): 145 to 171 s each on one H100.", "DD-r²SCAN relaxation and search for lower states of the perfect supercell, in the DFT code (168 atoms): 33 s on one H100.", "DD-r²SCAN relaxation and search for lower states, in the DFT code, 3 runs (168 atoms): 35 to 39 s each on one H100.", "r²SCAN relaxation and search for lower states of the perfect supercell, in the DFT code (168 atoms): 95 s on 8 vCPUs (AMD EPYC).", "r²SCAN relaxation and search for lower states, in the DFT code, 3 runs (168 atoms): 180 to 393 s each on 8 vCPUs (AMD EPYC 9755, Intel Xeon Platinum 8124M)."]}